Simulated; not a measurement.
{"series": "Adsorption of Hf(NMe2)4 on β-Si₃N₄(0001)", "what_changes": "how the surface is ended", "about": "These values are gathered from the members' own records, and the series may have further members that aren't given here. A pair of members is compared in the methods that have both. The methods disagree on it if two put it in opposite orders, each by more than any stated margin, and it's otherwise too close to tell if one is within that margin. Signs are counted likewise. A percentage is null where the mean size is within the margin. Agreement between methods doesn't show that they're right.", "quantities": [{"quantity": "adsorption energy, in eV", "methods_and_checks": ["Plane-wave PAW DFT, with one adsorbate in a periodic slab's cell. A learned potential proposed the poses, r²SCAN+rVV10 relaxed the best, and the other functionals took its lowest structure, which they relaxed again on metals and left as it was elsewhere, so another form may be lower in them. Each value is for the lowest structure found in which the adsorbate stays whole, counted from the clean slab and the free adsorbate, and is negative for binding. A member that reacted in every start, or in effect in its lowest structure, is missing. Reactions weren't searched for and no barrier was calculated, so a member with no remark on a lower product may be only metastable too. Members can also differ in their cell, as each one's coverage shows, and unlike surfaces in their slab's thickness and in how fully they're ended."], "members": [{"member": "bare β-Si₃N₄(0001)", "note": "0.7 per nm²; Hf bonded to the surface's N at 2.33 Å, with 1 Hf–N bond much stretched; counted from a metastable form of the clean slab; its class is unchecked against measurements; its own record has a doubt", "r²SCAN+rVV10": -8.63, "rev-vdW-DF2": -7.84, "RPBE-D3": -7.41, "HSE06-D3": -9.08, "ωB97M-V": -9.31}, {"member": "β-Si₃N₄(0001) with 6.0 Cl and 6.0 NH per nm²", "note": "0.7 per nm²; no bond to the surface; its class is unchecked against measurements", "r²SCAN+rVV10": -0.58, "rev-vdW-DF2": -0.49, "RPBE-D3": -0.54, "HSE06-D3": -0.65, "ωB97M-V": -0.66}, {"member": "β-Si₃N₄(0001) with 6.0 F and 6.0 NH per nm²", "note": "0.7 per nm²; no bond to the surface; its class is unchecked against measurements", "r²SCAN+rVV10": -0.71, "rev-vdW-DF2": -0.55, "RPBE-D3": -0.62, "HSE06-D3": -0.74, "ωB97M-V": -0.75}, {"member": "β-Si₃N₄(0001) with 6.0 Si–H and 6.0 NH per nm²", "note": "0.7 per nm²; Hf partly bonded to the surface's N at 3.13 Å; its class is unchecked against measurements", "r²SCAN+rVV10": -0.84, "rev-vdW-DF2": -0.65, "RPBE-D3": -0.85, "HSE06-D3": -0.99, "ωB97M-V": -1.02}, {"member": "β-Si₃N₄(0001) with 6.0 NH₂ and 6.0 NH per nm²", "note": "0.7 per nm²; hydrogen-bonded; its class is unchecked against measurements", "r²SCAN+rVV10": -0.92, "rev-vdW-DF2": -0.75, "RPBE-D3": -0.93, "HSE06-D3": -0.95, "ωB97M-V": -0.96}, {"member": "β-Si₃N₄(0001) with 6.0 OH and 6.0 NH per nm²", "note": "0.7 per nm²; hydrogen-bonded; counted from a metastable form of the clean slab; the search also met a lower product of a reaction, at -2.04 eV in r²SCAN+rVV10; its class is unchecked against measurements", "r²SCAN+rVV10": -1.04, "rev-vdW-DF2": -0.86, "RPBE-D3": -0.89, "HSE06-D3": -1.03, "ωB97M-V": -1.05}], "agreement": {"margin": 0.05, "all methods": {"on_each_member's_sign": {"agree": 6, "disagree": 0}, "on_each_pair's_order": {"agree": 12, "disagree": 1, "too_close_to_tell": 2}}, "rev-vdW-DF2 against r²SCAN+rVV10": {"on_each_member's_sign": {"agree": 6, "disagree": 0}, "on_each_pair's_order": {"agree": 15, "disagree": 0}, "mean_difference": 0.263, "mean_absolute_difference_as_percent_of_the_mean_size": 12.4, "mean_absolute_difference_in_changes_between_members_as_percent_of_their_mean_size": 8.7}, "RPBE-D3 against r²SCAN+rVV10": {"on_each_member's_sign": {"agree": 6, "disagree": 0}, "on_each_pair's_order": {"agree": 13, "disagree": 0, "too_close_to_tell": 2}, "mean_difference": 0.247, "mean_absolute_difference_as_percent_of_the_mean_size": 11.9, "mean_absolute_difference_in_changes_between_members_as_percent_of_their_mean_size": 16.2}, "HSE06-D3 against r²SCAN+rVV10": {"on_each_member's_sign": {"agree": 6, "disagree": 0}, "on_each_pair's_order": {"agree": 13, "disagree": 0, "too_close_to_tell": 2}, "mean_difference": -0.12, "mean_absolute_difference_as_percent_of_the_mean_size": 5.8, "mean_absolute_difference_in_changes_between_members_as_percent_of_their_mean_size": 6.5}, "ωB97M-V against r²SCAN+rVV10": {"on_each_member's_sign": {"agree": 6, "disagree": 0}, "on_each_pair's_order": {"agree": 13, "disagree": 1, "too_close_to_tell": 1}, "mean_difference": -0.172, "mean_absolute_difference_as_percent_of_the_mean_size": 8.1, "mean_absolute_difference_in_changes_between_members_as_percent_of_their_mean_size": 9.2}}}]}